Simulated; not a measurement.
{"material": "Pnma LaScO₃(001) on I-42d CuInSe₂(110)", "family": "junctions of semiconductors and insulators", "design": {"substrate": "CuInSe2", "film": "LaScO3", "fit": 1}, "method": "One abrupt interface between two stoichiometric slabs in vacuum, at 0 K, with the film strained to the substrate. Indices are on the axes of each space group's standard setting. Each crystal was relaxed beforehand in r²SCAN+rVV10 in VASP. The learned potential PET-MAD ranked its faces and endings, and with D3 chose the arrangement, and but for magnetic metals and some other magnets set the film's thinning and inner displacements and each slab's far face, which DFT holds as they are. r²SCAN+rVV10 in our DFT code (PAW, 480 eV, dipole correction) relaxed up to 6 Å on each side of the interface, and the same atoms of each slab alone, for up to three pairs of endings. The values are those of the pair with the highest work of separation less the cost of its two cuts, which is the potential's less what the bare slabs gain in DFT. Band edges are those of the unstrained bulk crystals in HSE06, plus any spin–orbit shift from r²SCAN in VASP, lined up by the atoms' potentials in each slab's middle, and followed to the interface along any field there.", "check_against_measurements": {"summary": "The valence offsets were compared with published measurements on 103 pairs, whatever face was measured, and the conduction offsets on 40, many of them derived from measured gaps. They were 0.91 and 0.93 eV off (root mean square). Half of the valence offsets were within 0.38 eV, but 19 missed by over 1 eV, and the worst by 3.9 eV. Sorted afterwards, those with a face that is said to be made neutral by a partly filled plane, or with a warning of a field, did no better than predicting no change, and those with a gap of over 6 eV were about 1.2 eV off. The work and the dipole are unchecked. About a fifth of the library was added after this comparison: most of its magnets, ordered alloys and semimetals, every crystal of over 24 atoms, and those with Pr, Nd or a noble gas.", "properties": {"valence offset": {"bar": "missed, with a mean error in a change of 0.92 eV, against a bar of 0.35 and 1.76 for predicting no change", "least_change_taken_as_resolved": "0.95 eV"}, "conduction offset": {"bar": "missed, with a mean error in a change of 0.70 eV, against a bar of 0.35 and 1.42 for predicting no change", "least_change_taken_as_resolved": "0.95 eV"}}}, "known_limit": "Our DFT code often warns that a k-mesh, which is shifted off Γ, lacks the crystal's symmetry. For 107 bulk crystals with that warning, the HSE06 gaps were within 0.1 eV of VASP's. Its effect on the slabs is untested.", "warnings": ["Nothing tests how far the two crystals would react in time, or whether this interface could be grown. Other faces, endings or oxygen contents can give very different values."], "caution": "Some of these results are doubtful; see the notes after them.", "substrate": {"formula": "CuInSe2", "space_group": "I-42d", "lattice_lengths_A": [5.786, 5.786, 11.613], "face": "(110)", "cells_in_the_ending": 1, "outer_planes_before_relaxing": "CuInSe₂, CuInSe₂ at 2.2 Å", "on_the_relaxed_bare_face": "each element's outermost atom lies at a depth of 0.0 Å for Se, 0.8 Å for In and 0.9 Å for Cu", "hse06_gap_eV": 0.74, "r2scan_rvv10_gap_without_spin_orbit_coupling_eV": 0.03, "spin_orbit_coupling_included": true, "bare_ionisation_energy_eV": 5.54, "bare_electron_affinity_eV": 4.8}, "film": {"formula": "LaScO3", "space_group": "Pnma", "lattice_lengths_A": [5.786, 8.083, 5.672], "face": "(001)", "cells_in_the_ending": 1, "outer_planes_before_relaxing": "O₂, O at 0.6 Å, La₂Sc₂ at 1.2 Å, O at 1.7 Å", "on_the_relaxed_bare_face": "each element's outermost atom lies at a depth of 0.0 Å for O, 0.8 Å for La and 0.9 Å for Sc", "note": "The lattice lengths are the unstrained crystal's, and the bare levels the strained film's.", "hse06_gap_eV": 5.84, "r2scan_rvv10_gap_without_spin_orbit_coupling_eV": 4.51, "spin_orbit_coupling_included": true, "bare_ionisation_energy_eV": 6.56, "bare_electron_affinity_eV": 0.72}, "fit": "2 cells of LaScO₃(001) on 2 of CuInSe₂(110), with [010] along [1-10], in 95.0 Å² and 228 atoms; the film is strained by +1.2% and +0.4% in the plane and −0.5% along its normal", "values": {"valence_offset_eV": -2.18, "conduction_offset_eV": 2.92, "work_of_separation_J_per_m2": 1.16, "shortest_distance_across_A": 1.93, "interface_dipole_eV": -1.16, "alignment": "straddling (type I), with the lower conduction edge in CuInSe₂ and the higher valence edge in CuInSe₂"}, "standard_errors": {}, "definitions": {"valence_offset_eV": "The film's valence edge less the substrate's.", "conduction_offset_eV": "The film's conduction edge less the substrate's.", "work_of_separation_J_per_m2": "The energy to part the interface into two relaxed slabs, with the film still strained.", "shortest_distance_across_A": "The shortest distance between an atom of the substrate and one of the film.", "interface_dipole_eV": "How far joining raises the film's levels against the substrate's, from where a common vacuum level puts them."}, "search": ["the learned potential PET-MAD, with D3's dispersion, relaxed 48 placings of 2 pairs of endings, and has a work of separation of 1.24 J/m² for this one", "CuInSe₂ ends, before relaxing and in one cell of its face, in CuInSe₂, CuInSe₂ at 2.2 Å", "LaScO₃ ends, before relaxing and in one cell of its face, in O₂, O at 0.6 Å, La₂Sc₂ at 1.2 Å, O at 1.7 Å"], "other_endings": ["in the same DFT with LaScO₃ ending in O, O at 0.5 Å, O at 1.1 Å, La₂Sc₂ at 1.7 Å (the cut goes through a plane of O₂, and leaves it partly filled, with O), which ranks 0.54 J/m² behind: valence offset −2.59 eV, conduction offset +2.51 eV, dipole −1.16 eV and work of separation 0.72 J/m², with a bare ionisation energy of 6.97 eV for LaScO₃ and O–Cu nearest across (its joined cell's furthest atom, of O, moved 1.14 Å; less sure, for a rearranged bare slab)"], "bonding": "shortest distance across 1.93 Å (O–Cu, the film's atom first); contacts within 1.17 times their covalent radii and 0.7 Å of both atoms' shortest: O–Cu 2.1 per nm² at 1.93–2.11 Å, O–In 3.2 per nm² at 2.15–2.20 Å, Sc–Se 4.2 per nm² at 2.85–2.98 Å, La–Se 8.4 per nm² at 3.31–3.49 Å", "structure": {"cell_A": [[4.713, 6.689, 0.0], [-9.493, 6.689, 0.0], [0.0, 0.0, 56.0]], "symbols": "Se Cu In Se Se Cu In Se Se Cu In Se Se Cu In Se Se Cu In Se Se Cu In Se Se Cu In Se Se Cu In Se Se Cu In Se Se Cu In Se Se Cu In Se Se Cu In Se Se Cu In Se Se Cu In Se Se Cu In Se Se Cu In Se Se Cu In Se Se Cu In Se Se Cu In Se Se Cu In Se Se Cu In Se Se Cu In Se O O O La Sc Sc La O O O O O O La Sc Sc La O O O O O O La Sc Sc La O O O O O O La Sc Sc La O O O O O O La Sc Sc La O O O O O O La Sc Sc La O O O O O O La Sc Sc La O O O O O O La Sc Sc La O O O O O O La Sc Sc La O O O O O O La Sc Sc La O O O O O O La Sc Sc La O O O O O O La Sc Sc La O O O O O O La Sc Sc La O O O O O O La Sc Sc La O O O", "substrate_atoms": 88, "positions_from_the_learned_potential_A": [[-4.78, 10.77, 7.77], [-6.83, 9.76, 8.5], [-1.91, 6.52, 8.48], [-6.94, 7.62, 7.61], [1.19, 4.34, 9.82], [-6.18, 6.82, 9.72], [-3.58, 9.95, 9.92], [-3.76, 7.38, 10.05], [-7.21, 7.45, 11.82], [4.7, 6.68, 11.93], [2.36, 3.38, 11.94], [-4.69, 10.96, 12.08], [-3.51, 7.63, 13.87], [-1.2, 3.34, 13.99], [-5.94, 6.69, 13.99], [1.1, 4.08, 14.12], [-4.84, 10.77, 15.91], [2.36, 3.34, 16.04], [0.0, 0.0, 16.04], [-7.06, 7.63, 16.16], [1.24, 4.28, 17.96], [-5.94, 6.69, 18.08], [-3.59, 10.03, 18.08], [-3.65, 7.42, 18.21], [-7.2, 7.42, 20.01], [0.0, 0.0, 20.13], [2.36, 3.34, 20.13], [-4.7, 10.97, 20.25], [-3.51, 7.63, 22.05], [-1.2, 3.34, 22.17], [-5.94, 6.69, 22.17], [1.1, 4.08, 22.3], [-4.87, 10.79, 24.04], [-7.12, 9.99, 24.19], [4.69, 6.7, 24.26], [-7.07, 7.61, 24.34], [1.2, 4.32, 26.02], [-5.99, 6.78, 26.31], [-3.61, 9.99, 26.16], [-3.66, 7.4, 26.34], [-7.09, 7.63, 28.25], [-9.22, 6.55, 28.34], [1.85, 3.55, 28.4], [-4.85, 10.88, 28.22], [-2.39, 4.08, 7.77], [0.28, 9.76, 8.5], [-9.01, 6.52, 8.48], [0.16, 7.62, 7.61], [-5.91, 4.34, 9.82], [0.92, 6.82, 9.72], [-1.19, 3.27, 9.92], [3.34, 7.38, 10.05], [-0.11, 7.45, 11.82], [-2.4, 6.68, 11.93], [-4.74, 3.38, 11.94], [-2.3, 4.27, 12.08], [-1.12, 0.94, 13.87], [-3.59, 10.03, 13.99], [1.16, 6.69, 13.99], [-1.29, 10.77, 14.12], [-2.45, 4.08, 15.91], [-0.03, 10.03, 16.04], [-2.39, 6.69, 16.04], [0.05, 7.63, 16.16], [-5.86, 4.28, 17.96], [1.16, 6.69, 18.08], [-1.2, 3.34, 18.08], [3.46, 7.42, 18.21], [-0.1, 7.42, 20.01], [-2.39, 6.69, 20.13], [-0.03, 10.03, 20.13], [-2.31, 4.28, 20.25], [-1.12, 0.94, 22.05], [-3.59, 10.03, 22.17], [1.16, 6.69, 22.17], [-1.29, 10.77, 22.3], [-2.51, 4.07, 24.05], [-0.1, 10.08, 24.28], [-2.35, 6.68, 24.2], [0.05, 7.68, 24.33], [-5.94, 4.39, 26.17], [1.23, 6.71, 26.18], [-1.16, 3.28, 26.11], [3.51, 7.4, 26.51], [0.03, 7.32, 28.2], [-2.31, 8.0, 28.13], [0.05, 9.88, 28.06], [-2.33, 4.26, 28.2], [-1.85, 3.57, 48.39], [0.67, 7.14, 48.39], [-2.07, 6.39, 47.87], [2.61, 8.11, 47.6], [-0.92, 8.04, 47.48], [-3.23, 4.76, 47.48], [-0.01, 4.95, 47.66], [4.66, 6.66, 47.32], [0.2, 2.81, 46.43], [2.07, 5.46, 46.42], [-2.33, 4.45, 45.75], [-0.32, 7.29, 45.75], [2.32, 8.31, 45.3], [2.28, 3.33, 44.84], [1.34, 6.49, 44.75], [-1.01, 3.15, 44.75], [0.35, 9.7, 44.66], [0.31, 4.72, 44.2], [0.08, 1.81, 43.57], [2.97, 5.91, 43.57], [-2.26, 3.49, 43.09], [0.6, 7.57, 43.09], [-2.05, 6.38, 42.49], [2.72, 8.03, 42.01], [-1.05, 8.18, 41.93], [-3.4, 4.84, 41.93], [-0.06, 4.98, 41.86], [-4.79, 13.32, 41.37], [0.2, 2.83, 40.78], [2.05, 5.44, 40.77], [-2.17, 4.51, 40.26], [-0.32, 7.12, 40.27], [2.33, 8.3, 39.67], [2.31, 3.31, 39.18], [1.32, 6.51, 39.11], [-1.03, 3.16, 39.11], [0.34, 9.71, 39.03], [0.32, 4.71, 38.55], [0.11, 1.82, 37.95], [2.97, 5.9, 37.95], [-2.26, 3.49, 37.44], [0.6, 7.57, 37.45], [-2.05, 6.38, 36.85], [2.72, 8.03, 36.36], [-1.05, 8.18, 36.29], [-3.4, 4.84, 36.29], [-0.06, 4.98, 36.21], [-4.79, 13.32, 35.72], [0.2, 2.83, 35.13], [2.05, 5.44, 35.13], [-2.17, 4.47, 34.63], [-0.28, 7.15, 34.63], [2.37, 8.28, 34.01], [2.32, 3.3, 33.55], [1.36, 6.5, 33.45], [-1.02, 3.13, 33.46], [0.38, 9.66, 33.45], [0.27, 4.75, 32.95], [0.36, 1.9, 32.52], [2.98, 5.59, 32.52], [-2.16, 3.45, 31.65], [0.71, 7.49, 31.65], [-2.08, 6.41, 31.16], [-2.14, 1.55, 30.25], [-1.12, 8.24, 30.77], [-3.54, 4.94, 30.77], [-0.12, 5.01, 30.7], [4.42, 6.81, 30.38], [0.19, 2.91, 29.7], [1.97, 5.27, 29.65], [-6.6, 6.91, 48.39], [-4.08, 10.49, 48.39], [-6.81, 9.74, 47.87], [-2.13, 11.45, 47.6], [-5.66, 11.39, 47.48], [-7.98, 8.1, 47.48], [-4.76, 8.29, 47.66], [-0.09, 10.0, 47.32], [-4.55, 6.16, 46.43], [-2.68, 8.81, 46.42], [-7.07, 7.79, 45.75], [-5.07, 10.63, 45.75], [-2.43, 11.65, 45.3], [-2.47, 6.67, 44.84], [-3.41, 9.84, 44.75], [-5.76, 6.5, 44.75], [-4.4, 13.04, 44.66], [-4.44, 8.06, 44.2], [-4.66, 5.15, 43.57], [-1.77, 9.26, 43.57], [-7.01, 6.84, 43.09], [-4.14, 10.91, 43.09], [-6.8, 9.72, 42.49], [-2.03, 11.38, 42.01], [-5.8, 11.52, 41.93], [-8.15, 8.18, 41.93], [-4.81, 8.32, 41.86], [-0.05, 9.98, 41.37], [-4.55, 6.18, 40.78], [-2.7, 8.78, 40.77], [-6.92, 7.85, 40.26], [-5.07, 10.46, 40.27], [-2.42, 11.65, 39.67], [-2.44, 6.65, 39.18], [-3.42, 9.85, 39.11], [-5.78, 6.51, 39.11], [-4.41, 13.05, 39.03], [-4.43, 8.05, 38.55], [-4.64, 5.16, 37.95], [-1.77, 9.24, 37.95], [-7.01, 6.84, 37.44], [-4.14, 10.91, 37.45], [-6.8, 9.72, 36.85], [-2.03, 11.38, 36.36], [-5.8, 11.52, 36.29], [-8.15, 8.18, 36.29], [-4.81, 8.32, 36.21], [-0.05, 9.98, 35.72], [-4.55, 6.18, 35.13], [-2.7, 8.78, 35.13], [-6.89, 7.81, 34.64], [-5.03, 10.45, 34.64], [-2.4, 11.62, 34.04], [-2.46, 6.67, 33.59], [-3.4, 9.85, 33.43], [-5.78, 6.48, 33.44], [-4.37, 13.02, 33.4], [-4.43, 8.05, 32.88], [-4.41, 5.15, 32.55], [-1.7, 9.03, 32.5], [-7.06, 6.73, 31.76], [-4.07, 10.93, 31.72], [-6.68, 9.63, 31.15], [-2.21, 11.54, 30.3], [-5.88, 11.58, 30.79], [-8.24, 8.21, 30.78], [-4.75, 8.25, 30.51], [-0.12, 10.03, 30.2], [-4.9, 6.06, 29.91], [-2.67, 9.03, 29.74]], "relaxed_positions_A": [[-4.78, 10.77, 7.77], [-6.83, 9.76, 8.5], [-1.91, 6.52, 8.48], [-6.94, 7.62, 7.61], [1.19, 4.34, 9.82], [-6.18, 6.82, 9.72], [-3.58, 9.95, 9.92], [-3.76, 7.38, 10.05], [-7.21, 7.45, 11.82], [4.7, 6.68, 11.93], [2.36, 3.38, 11.94], [-4.69, 10.96, 12.08], [-3.51, 7.63, 13.87], [-1.2, 3.34, 13.99], [-5.94, 6.69, 13.99], [1.1, 4.08, 14.12], [-4.84, 10.77, 15.91], [2.36, 3.34, 16.04], [0.0, 0.0, 16.04], [-7.06, 7.63, 16.16], [1.24, 4.28, 17.96], [-5.94, 6.69, 18.08], [-3.59, 10.03, 18.08], [-3.65, 7.42, 18.21], [-7.2, 7.42, 20.01], [0.0, 0.0, 20.13], [2.36, 3.34, 20.13], [-4.7, 10.97, 20.25], [-3.51, 7.63, 22.05], [-1.2, 3.34, 22.17], [-5.94, 6.69, 22.17], [1.1, 4.08, 22.3], [-4.86, 10.78, 24.05], [-7.12, 9.99, 24.19], [4.7, 6.69, 24.25], [-7.06, 7.61, 24.34], [1.21, 4.32, 26.03], [-5.98, 6.8, 26.33], [-3.62, 9.98, 26.18], [-3.64, 7.39, 26.35], [-7.1, 7.62, 28.25], [-9.26, 6.58, 28.34], [1.88, 3.54, 28.41], [-4.87, 10.88, 28.23], [-2.39, 4.08, 7.77], [0.28, 9.76, 8.5], [-9.01, 6.52, 8.48], [0.16, 7.62, 7.61], [-5.91, 4.34, 9.82], [0.92, 6.82, 9.72], [-1.19, 3.27, 9.92], [3.34, 7.38, 10.05], [-0.11, 7.45, 11.82], [-2.4, 6.68, 11.93], [-4.74, 3.38, 11.94], [-2.3, 4.27, 12.08], [-1.12, 0.94, 13.87], [-3.59, 10.03, 13.99], [1.16, 6.69, 13.99], [-1.29, 10.77, 14.12], [-2.45, 4.08, 15.91], [-0.03, 10.03, 16.04], [-2.39, 6.69, 16.04], [0.05, 7.63, 16.16], [-5.86, 4.28, 17.96], [1.16, 6.69, 18.08], [-1.2, 3.34, 18.08], [3.46, 7.42, 18.21], [-0.1, 7.42, 20.01], [-2.39, 6.69, 20.13], [-0.03, 10.03, 20.13], [-2.31, 4.28, 20.25], [-1.12, 0.94, 22.05], [-3.59, 10.03, 22.17], [1.16, 6.69, 22.17], [-1.29, 10.77, 22.3], [-2.5, 4.06, 24.06], [-0.1, 10.09, 24.28], [-2.34, 6.66, 24.2], [0.05, 7.68, 24.32], [-5.95, 4.39, 26.18], [1.22, 6.7, 26.17], [-1.14, 3.28, 26.13], [3.5, 7.39, 26.49], [0.04, 7.31, 28.2], [-2.27, 8.02, 28.12], [0.07, 9.88, 28.06], [-2.33, 4.29, 28.21], [-1.86, 3.57, 48.41], [0.66, 7.15, 48.41], [-2.08, 6.4, 47.89], [2.6, 8.11, 47.62], [-0.93, 8.05, 47.49], [-3.25, 4.76, 47.5], [-0.02, 4.95, 47.68], [4.65, 6.66, 47.34], [0.19, 2.82, 46.44], [2.06, 5.47, 46.44], [-2.34, 4.45, 45.77], [-0.33, 7.29, 45.77], [2.31, 8.31, 45.32], [2.27, 3.33, 44.86], [1.33, 6.5, 44.77], [-1.03, 3.16, 44.77], [0.34, 9.7, 44.68], [0.3, 4.72, 44.22], [0.07, 1.81, 43.59], [2.96, 5.92, 43.59], [-2.28, 3.5, 43.1], [0.59, 7.57, 43.11], [-2.06, 6.38, 42.51], [2.7, 8.04, 42.03], [-1.06, 8.18, 41.95], [-3.42, 4.84, 41.95], [-0.07, 4.98, 41.87], [-4.8, 13.32, 41.38], [0.19, 2.84, 40.79], [2.04, 5.44, 40.79], [-2.19, 4.51, 40.28], [-0.34, 7.12, 40.28], [2.32, 8.31, 39.69], [2.3, 3.31, 39.2], [1.31, 6.51, 39.13], [-1.04, 3.17, 39.13], [0.33, 9.71, 39.05], [0.31, 4.71, 38.56], [0.09, 1.82, 37.97], [2.96, 5.9, 37.96], [-2.28, 3.5, 37.46], [0.59, 7.57, 37.47], [-2.06, 6.38, 36.87], [2.7, 8.04, 36.38], [-1.06, 8.18, 36.3], [-3.42, 4.84, 36.3], [-0.07, 4.98, 36.23], [-4.8, 13.32, 35.74], [0.19, 2.84, 35.15], [2.04, 5.44, 35.15], [-2.2, 4.46, 34.64], [-0.29, 7.17, 34.64], [2.37, 8.27, 34.01], [2.31, 3.3, 33.57], [1.35, 6.51, 33.47], [-1.03, 3.14, 33.47], [0.37, 9.67, 33.47], [0.24, 4.76, 32.97], [0.35, 1.91, 32.52], [2.97, 5.61, 32.52], [-2.17, 3.44, 31.66], [0.69, 7.5, 31.67], [-2.1, 6.42, 31.16], [-2.16, 1.53, 30.29], [-1.13, 8.24, 30.79], [-3.54, 4.94, 30.78], [-0.12, 5.0, 30.69], [4.42, 6.81, 30.37], [0.2, 2.91, 29.69], [1.97, 5.29, 29.66], [-6.61, 6.91, 48.41], [-4.09, 10.49, 48.41], [-6.82, 9.74, 47.89], [-2.15, 11.46, 47.62], [-5.68, 11.39, 47.49], [-7.99, 8.11, 47.5], [-4.77, 8.3, 47.68], [-0.1, 10.01, 47.34], [-4.56, 6.16, 46.44], [-2.69, 8.81, 46.44], [-7.09, 7.8, 45.77], [-5.08, 10.64, 45.77], [-2.44, 11.66, 45.32], [-2.48, 6.68, 44.86], [-3.42, 9.84, 44.77], [-5.77, 6.5, 44.77], [-4.41, 13.05, 44.68], [-4.45, 8.07, 44.22], [-4.68, 5.16, 43.59], [-1.78, 9.26, 43.59], [-7.02, 6.84, 43.1], [-4.16, 10.92, 43.11], [-6.81, 9.73, 42.51], [-2.04, 11.38, 42.03], [-5.81, 11.53, 41.95], [-8.16, 8.18, 41.95], [-4.82, 8.33, 41.87], [-0.06, 9.98, 41.38], [-4.56, 6.18, 40.79], [-2.71, 8.79, 40.79], [-6.93, 7.85, 40.28], [-5.08, 10.47, 40.28], [-2.43, 11.65, 39.69], [-2.45, 6.66, 39.2], [-3.43, 9.85, 39.13], [-5.79, 6.51, 39.13], [-4.42, 13.06, 39.05], [-4.44, 8.06, 38.56], [-4.65, 5.17, 37.97], [-1.79, 9.24, 37.96], [-7.02, 6.84, 37.46], [-4.16, 10.92, 37.47], [-6.81, 9.73, 36.87], [-2.04, 11.38, 36.38], [-5.81, 11.53, 36.3], [-8.16, 8.18, 36.3], [-4.82, 8.33, 36.23], [-0.06, 9.98, 35.74], [-4.56, 6.18, 35.15], [-2.71, 8.79, 35.15], [-6.92, 7.81, 34.64], [-5.04, 10.48, 34.64], [-2.39, 11.62, 34.04], [-2.47, 6.67, 33.6], [-3.42, 9.86, 33.44], [-5.79, 6.48, 33.45], [-4.38, 13.03, 33.43], [-4.46, 8.07, 32.88], [-4.42, 5.16, 32.55], [-1.72, 9.04, 32.49], [-7.06, 6.75, 31.77], [-4.08, 10.93, 31.73], [-6.7, 9.65, 31.13], [-2.21, 11.52, 30.32], [-5.88, 11.59, 30.8], [-8.25, 8.22, 30.79], [-4.76, 8.25, 30.5], [-0.11, 10.02, 30.21], [-4.9, 6.05, 29.9], [-2.67, 9.03, 29.72]], "largest_force_eV_per_A": 0.011}, "notes_on_the_results": {"warnings": ["r²SCAN all but closes CuInSe₂'s gap, so its edges are less sure.", "The joined cell has rearranged, moving an atom of Cu in CuInSe₂ by 1.3 Å, and another search could end elsewhere."]}, "run_times": ["structure search with the learned potential PET-MAD and D3 (228 atoms): 592 s on 16 vCPUs (AMD EPYC).", "r²SCAN+rVV10 potentials and edges of a bulk crystal in our DFT code, 2 runs (8 to 20 atoms): 10 to 11 s each on 16 vCPUs (AMD EPYC).", "HSE06 band edges of a bulk crystal in our DFT code (8 atoms): 13 s on 16 vCPUs (AMD EPYC).", "HSE06 band edges of a bulk crystal in our DFT code (20 atoms): 10 s on 60 vCPUs (AMD EPYC).", "r²SCAN+rVV10 relaxation of a slab in our DFT code, 5 runs (88 to 228 atoms): 65 to 1,818 s each on 16 vCPUs (AMD EPYC).", "r²SCAN+rVV10 single point of a slab in our DFT code, 5 runs (88 to 228 atoms): 54 to 1,609 s each on 16 vCPUs (AMD EPYC)."]}